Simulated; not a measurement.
{"material": "Cmcm Zr₃AlN(001) on P4mm PbTiO₃(100)", "family": "metals on semiconductors and insulators", "design": {"substrate": "PbTiO3", "film": "Zr3AlN", "fit": 1}, "method": "One abrupt interface between two stoichiometric slabs in vacuum, at 0 K, with the film strained to the substrate. Indices are on the axes of each space group's standard setting. Each crystal was relaxed beforehand in r²SCAN+rVV10 in VASP. The learned potential PET-MAD ranked its faces and endings, and with D3 chose the arrangement, and but for magnetic metals and some other magnets set the film's thinning and inner displacements and each slab's far face, which DFT holds as they are. r²SCAN+rVV10 in our DFT code (PAW, 480 eV, dipole correction) relaxed up to 6 Å on each side of the interface, and the same atoms of each slab alone, for up to three pairs of endings. The values are those of the pair with the highest work of separation less the cost of its two cuts, which is the potential's less what the bare slabs gain in DFT. Band edges are those of the unstrained bulk crystals in HSE06, plus any spin–orbit shift from r²SCAN in VASP, lined up by the atoms' potentials in each slab's middle, and followed to the interface along any field there.", "check_against_measurements": {"summary": "The barriers were compared with published measurements on 249 pairs, whatever face was measured and with a pair's two barriers related by its measured gap, and were 0.45 eV off for electrons and 0.53 for holes (root mean square), with the largest misses on wide gaps. Their differences between two substrates under one metal beat predicting none, though for electrons only narrowly without the gaps of over 5 eV, but those between two metals on one substrate didn't: they were 0.44 eV off against 0.38, though 70% of those measured at 0.2 eV or more had the right sign. The works were compared with those of 62 pairs, mostly from liquid drops on ceramics or glass and then raised by 28% (the median by which the solid metals' calculated surface energies exceed their liquids' measured surface tensions), and were 0.76 J/m² too high on average, most of all on nitrides, SiC and diamond, and their differences were worse than predicting none (1.04 against 0.54 J/m²). The dipole is unchecked. Where two metals' barriers were calculated to differ by 0.65 eV or more, the measured difference was typically a third of that, so a ranking of metals is the calculation's, and may not hold in real contacts. The 25 electron barriers that were calculated at 0.6 eV or less, with 1.5 eV or more for holes, were 0.5 eV too low on average. About a fifth of the library was added after this comparison: most of its magnets, ordered alloys and semimetals, every crystal of over 24 atoms, and those with Pr, Nd or a noble gas. Eleven electron barriers with those metals, seven of them Cr's, were then 0.77 eV off, or 0.43 without Cr on BN, which was 2.2 eV too low. Three more were stopped unfinished.", "properties": {"electron barrier": {"bar": "missed, with an error in a change of substrate of 0.63 eV, against a bar of 0.40 and 1.31 for predicting no change", "least_change_taken_as_resolved": "0.65 eV"}, "hole barrier": {"bar": "missed, with an error in a change of substrate of 0.80 eV, against a bar of 0.40 and 1.71 for predicting no change", "least_change_taken_as_resolved": "0.8 eV"}}, "failed": {"a barrier's change between two metals on one substrate": "an error of 0.44 eV, against a bar of 0.40 and 0.38 for predicting no change", "work of separation": "an error in a change of 1.04 J/m², against a bar of 0.45 and 0.54 for predicting no change"}}, "known_limit": "Against measurements of liquid metals on crystals with a gap, this method's works of separation did worse than predicting no change. They are those of ideal, clean faces, and can be many times the measured ones, above all on diamond, SiC and nitrides.", "warnings": ["Nothing tests how far the two crystals would react in time, or whether this interface could be grown. Other faces, endings or oxygen contents can give very different values."], "caution": "Some of these results are doubtful; see the notes after them.", "substrate": {"formula": "PbTiO3", "space_group": "P4mm", "lattice_lengths_A": [3.895, 3.895, 4.133], "face": "(100)", "cells_in_the_ending": 1, "outer_planes_before_relaxing": "TiO₂, PbO at 1.9 Å", "on_the_relaxed_bare_face": "each element's outermost atom lies at a depth of 0.0 Å for O, 0.2 Å for Ti and 1.8 Å for Pb", "hse06_gap_eV": 2.86, "r2scan_rvv10_gap_without_spin_orbit_coupling_eV": 2.0, "spin_orbit_coupling_included": true, "bare_ionisation_energy_eV": 6.13, "bare_electron_affinity_eV": 3.27}, "film": {"formula": "Zr3AlN", "space_group": "Cmcm", "lattice_lengths_A": [3.361, 11.527, 8.983], "face": "(001)", "cells_in_the_ending": 1, "outer_planes_before_relaxing": "Zr, N at 0.4 Å, Zr at 0.8 Å, ZrAl at 2.6 Å", "on_the_relaxed_bare_face": "each element's outermost atom lies at a depth of 0.0 Å for Zr, 0.2 Å for N and 2.5 Å for Al", "note": "The lattice lengths are the unstrained crystal's, and the bare levels the strained film's.", "bare_work_function_eV": 3.53}, "fit": "5 cells of Zr₃AlN(001) on 6 of PbTiO₃(100), with [310] along [010], in 96.6 Å² and 225 atoms; the film is strained by +2.4% and −2.6% in the plane and +0.1% along its normal", "values": {"electron_barrier_eV": 0.32, "hole_barrier_eV": 2.53, "work_of_separation_J_per_m2": 2.8, "shortest_distance_across_A": 2.06, "interface_dipole_eV": -0.07}, "standard_errors": {"electron_barrier_eV": 0.2, "hole_barrier_eV": 0.2, "interface_dipole_eV": 0.2}, "definitions": {"electron_barrier_eV": "The substrate's conduction edge less the Fermi level.", "hole_barrier_eV": "The Fermi level less the substrate's valence edge.", "work_of_separation_J_per_m2": "The energy to part the interface into two relaxed slabs, with the film still strained.", "shortest_distance_across_A": "The shortest distance between an atom of the substrate and one of the film.", "interface_dipole_eV": "How far joining raises the film's levels against the substrate's, from where a common vacuum level puts them.", "standard_errors": "Rough allowances for tied endings, a field in a slab, charge in r²SCAN's bands or a semimetal's gap on the k-mesh. They aren't statistical, and leave out the method's own error."}, "search": ["the learned potential PET-MAD, with D3's dispersion, relaxed 64 placings of 4 pairs of endings, and has a work of separation of 2.90 J/m² for this one", "PbTiO₃ ends, before relaxing and in one cell of its face, in TiO₂, PbO at 1.9 Å", "Zr₃AlN ends, before relaxing and in one cell of its face, in Zr, N at 0.4 Å, Zr at 0.8 Å, ZrAl at 2.6 Å"], "other_endings": ["in the same DFT with Zr₃AlN ending in ZrAl, Zr at 1.9 Å, N at 2.2 Å, Zr at 2.6 Å, which ranks 0.47 J/m² behind: electron barrier 0.28 eV, hole barrier 2.58 eV, dipole +0.43 eV and work of separation 2.32 J/m², with a bare work function of 3.98 eV for Zr₃AlN and Al–O nearest across (its joined cell's furthest atom, of O, moved 0.64 Å; less sure, for charge in r²SCAN's own bands)", "in the same DFT with PbTiO₃ ending in PbO, TiO₂ at 1.9 Å and Zr₃AlN ending in ZrAl, Zr at 1.9 Å, N at 2.2 Å, Zr at 2.6 Å, which ranks 1.40 J/m² behind: electron barrier 0.40 eV, hole barrier 2.46 eV, dipole +1.26 eV and work of separation 1.39 J/m², with a bare ionisation energy of 5.18 eV for PbTiO₃, a bare work function of 3.98 eV for Zr₃AlN and Al–O nearest across (its joined cell's furthest atom, of Pb, moved 1.07 Å; less sure, for charge in r²SCAN's own bands and the start of a reaction or of mixing)"], "bonding": "shortest distance across 2.06 Å (Zr–O, the film's atom first); contacts within 1.17 times their covalent radii and 0.7 Å of both atoms' shortest: Zr–O 18.6 per nm² at 2.06–2.80 Å, N–Ti 3.1 per nm² at 2.07–2.58 Å, Zr–Ti 6.2 per nm² at 2.72–2.97 Å", "structure": {"cell_A": [[-7.791, 0.0, 0.0], [-3.895, -12.399, 0.0], [0.0, 0.0, 44.8]], "symbols": "Pb O Ti O O Pb O Ti O O Pb O Ti O O Pb O Ti O O Pb O Ti O O Pb O Ti O O Pb O Ti O O Pb O Ti O O Pb O Ti O O Pb O Ti O O Pb O Ti O O Pb O Ti O O Pb O Ti O O Pb O Ti O O Pb O Ti O O Pb O Ti O O Pb O Ti O O Pb O Ti O O Pb O Ti O O Pb O Ti O O Pb O Ti O O Pb O Ti O O Pb O Ti O O Pb O Ti O O Pb O Ti O O Pb O Ti O O Pb O Ti O O Pb O Ti O O Pb O Ti O O Pb O Ti O O Zr Al Zr N Zr Zr Al Zr N Zr Zr Al Zr N Zr Zr Al Zr N Zr Zr Al Zr N Zr Zr Al Zr N Zr Zr Al Zr N Zr Zr Al Zr N Zr Zr Al Zr N Zr Zr Al Zr N Zr Zr Al Zr N Zr Zr Al Zr N Zr Zr Al Zr N Zr Zr Al Zr N Zr Zr Al Zr N Zr", "substrate_atoms": 150, "positions_from_the_learned_potential_A": [[-7.78, -8.44, 6.85], [-5.85, -5.68, 6.84], [-5.84, -6.05, 8.69], [-5.85, -7.83, 8.7], [-7.79, -5.69, 8.72], [-7.78, -8.28, 10.72], [-5.85, -5.71, 10.69], [-5.84, -6.04, 12.63], [-5.84, -7.82, 12.63], [-7.79, -5.72, 12.63], [-7.79, -8.25, 14.58], [-5.84, -5.72, 14.58], [-5.84, -6.04, 16.52], [-5.84, -7.82, 16.52], [-7.79, -5.72, 16.52], [-7.79, -8.25, 18.47], [-5.84, -5.72, 18.47], [-5.86, -6.02, 20.38], [-5.82, -7.83, 20.47], [-7.83, -5.74, 20.46], [-7.6, -8.24, 22.31], [-5.83, -5.7, 22.28], [-5.97, -5.94, 24.19], [-5.63, -7.8, 24.3], [-7.98, -5.9, 24.22], [-7.78, -4.31, 6.85], [-5.85, -1.55, 6.84], [-5.84, -1.92, 8.69], [-5.85, -3.69, 8.7], [-7.79, -1.55, 8.72], [-7.78, -4.15, 10.72], [-5.85, -1.57, 10.69], [-5.84, -1.9, 12.63], [-5.84, -3.69, 12.63], [-7.79, -1.59, 12.63], [-7.79, -4.12, 14.58], [-5.84, -1.59, 14.58], [-5.84, -1.9, 16.52], [-5.84, -3.69, 16.52], [-7.79, -1.59, 16.52], [-7.79, -4.12, 18.47], [-5.84, -1.59, 18.47], [-5.84, -1.92, 20.39], [-5.86, -3.69, 20.38], [-7.77, -1.55, 20.48], [-7.99, -4.18, 22.27], [-5.79, -1.65, 22.43], [-5.72, -2.51, 24.18], [-6.4, -4.15, 25.27], [-7.52, -1.91, 24.46], [-3.89, -8.44, 6.85], [-1.95, -5.68, 6.84], [-1.94, -6.05, 8.69], [-9.74, -7.83, 8.7], [-3.9, -5.69, 8.72], [-3.89, -8.28, 10.72], [-1.95, -5.71, 10.69], [-1.95, -6.04, 12.63], [-9.74, -7.82, 12.63], [-3.9, -5.72, 12.63], [-3.9, -8.25, 14.58], [-1.95, -5.72, 14.58], [-1.95, -6.04, 16.52], [-9.74, -7.82, 16.52], [-3.9, -5.72, 16.52], [-3.9, -8.25, 18.47], [-1.95, -5.72, 18.47], [-1.98, -6.08, 20.39], [-9.76, -7.85, 20.41], [-3.91, -5.7, 20.37], [-3.98, -8.22, 22.35], [-2.12, -5.66, 22.35], [-2.2, -5.67, 24.49], [-10.06, -7.65, 24.63], [-4.18, -5.32, 24.53], [-3.89, -4.31, 6.85], [-1.95, -1.55, 6.84], [-1.94, -1.92, 8.69], [-1.95, -3.69, 8.7], [-3.9, -1.55, 8.72], [-3.89, -4.15, 10.72], [-1.95, -1.57, 10.69], [-1.95, -1.9, 12.63], [-1.95, -3.69, 12.63], [-3.9, -1.59, 12.63], [-3.9, -4.12, 14.58], [-1.95, -1.59, 14.58], [-1.95, -1.9, 16.52], [-1.95, -3.69, 16.52], [-3.9, -1.59, 16.52], [-3.9, -4.12, 18.47], [-1.95, -1.59, 18.47], [-1.94, -1.83, 20.41], [-1.95, -3.64, 20.48], [-3.9, -1.55, 20.45], [-3.83, -4.08, 22.17], [-1.99, -1.52, 22.34], [-1.53, -1.7, 24.22], [-1.97, -3.62, 24.3], [-4.01, -1.7, 24.59], [-3.89, -0.17, 6.85], [-5.85, -9.82, 6.84], [-5.84, -10.19, 8.69], [-5.85, -11.96, 8.7], [-7.79, -9.82, 8.72], [-3.89, -0.01, 10.72], [-5.85, -9.84, 10.69], [-5.84, -10.17, 12.63], [-5.84, -11.96, 12.63], [-7.79, -9.86, 12.63], [-7.79, -12.38, 14.58], [-5.84, -9.86, 14.58], [-5.84, -10.17, 16.52], [-5.84, -11.96, 16.52], [-7.79, -9.86, 16.52], [-7.79, -12.38, 18.47], [-5.84, -9.86, 18.47], [-5.82, -10.19, 20.42], [-5.82, -11.98, 20.44], [-7.76, -9.85, 20.43], [-3.89, -0.06, 22.42], [-5.83, -9.92, 22.41], [-5.75, -10.26, 24.46], [-5.71, -12.18, 24.57], [-7.62, -9.62, 24.51], [-7.78, -0.17, 6.85], [-9.74, -9.82, 6.84], [-9.73, -10.19, 8.69], [-9.74, -11.96, 8.7], [-3.9, -9.82, 8.72], [-7.78, -0.01, 10.72], [-9.74, -9.84, 10.69], [-9.74, -10.17, 12.63], [-9.74, -11.96, 12.63], [-3.9, -9.86, 12.63], [-3.9, -12.38, 14.58], [-9.74, -9.86, 14.58], [-9.74, -10.17, 16.52], [-9.74, -11.96, 16.52], [-3.9, -9.86, 16.52], [-3.9, -12.38, 18.47], [-9.74, -9.86, 18.47], [-9.7, -10.1, 20.45], [-9.74, -11.93, 20.54], [-3.88, -9.89, 20.48], [-11.47, -12.26, 22.22], [-9.66, -9.79, 22.39], [-9.6, -9.47, 24.33], [-9.31, -11.17, 25.33], [-3.79, -10.04, 24.35], [-4.47, -2.52, 37.73], [-7.76, -12.11, 37.96], [-1.67, -0.07, 36.01], [-7.19, -0.33, 35.6], [-4.95, -0.61, 35.24], [-6.05, -10.6, 33.4], [-2.72, -0.94, 33.37], [-4.95, -0.63, 31.54], [-7.2, -0.34, 31.15], [-1.68, -0.06, 30.72], [-4.44, -2.46, 28.96], [-7.78, -12.05, 28.77], [-1.68, -0.07, 26.84], [-7.2, -0.33, 26.84], [-4.97, -0.6, 26.22], [-6.81, -0.04, 37.73], [-10.1, -9.63, 37.96], [-7.9, -9.99, 36.01], [-5.63, -10.25, 35.6], [-3.39, -10.53, 35.24], [-8.39, -8.12, 33.4], [-8.96, -10.86, 33.37], [-3.39, -10.55, 31.54], [-5.64, -10.26, 31.15], [-7.89, -9.98, 30.78], [-6.84, -0.04, 28.96], [-10.06, -9.67, 28.84], [-7.93, -9.96, 26.69], [-5.61, -10.16, 26.57], [-3.37, -10.62, 26.33], [-5.25, -9.96, 37.73], [-4.64, -7.15, 37.96], [-2.45, -7.51, 36.01], [-7.97, -7.77, 35.6], [-5.73, -8.05, 35.24], [-2.94, -5.64, 33.4], [-3.5, -8.38, 33.37], [-5.73, -8.07, 31.54], [-7.98, -7.78, 31.15], [-2.43, -7.5, 30.75], [-5.28, -9.94, 28.87], [-4.56, -7.13, 28.81], [-10.08, -7.57, 26.84], [-7.87, -7.69, 26.81], [-5.77, -7.92, 26.36], [-7.59, -7.48, 37.73], [-6.98, -4.67, 37.96], [-4.79, -5.03, 36.01], [-2.52, -5.29, 35.6], [-8.06, -5.57, 35.24], [-5.27, -3.16, 33.4], [-5.84, -5.9, 33.37], [-8.07, -5.59, 31.54], [-2.53, -5.3, 31.15], [-4.77, -5.02, 30.76], [-7.56, -7.44, 28.98], [-6.97, -4.62, 28.86], [-4.78, -4.99, 26.73], [-2.33, -5.32, 26.58], [-7.85, -5.54, 26.31], [-2.13, -5.0, 37.73], [-1.53, -2.19, 37.96], [-7.12, -2.55, 36.01], [-4.85, -2.81, 35.6], [-2.61, -3.09, 35.24], [-7.61, -0.68, 33.4], [-8.18, -3.42, 33.37], [-2.62, -3.11, 31.54], [-4.86, -2.82, 31.15], [-7.11, -2.54, 30.78], [-2.15, -5.01, 28.85], [-1.49, -2.25, 28.8], [-7.13, -2.51, 26.72], [-4.86, -2.76, 26.9], [-2.79, -3.06, 26.19]], "relaxed_positions_A": [[-7.78, -8.44, 6.85], [-5.85, -5.68, 6.84], [-5.84, -6.05, 8.69], [-5.85, -7.83, 8.7], [-7.79, -5.69, 8.72], [-7.78, -8.28, 10.72], [-5.85, -5.71, 10.69], [-5.84, -6.04, 12.63], [-5.84, -7.82, 12.63], [-7.79, -5.72, 12.63], [-7.79, -8.25, 14.58], [-5.84, -5.72, 14.58], [-5.84, -6.04, 16.52], [-5.84, -7.82, 16.52], [-7.79, -5.72, 16.52], [-7.79, -8.25, 18.47], [-5.84, -5.72, 18.47], [-5.85, -6.05, 20.4], [-5.82, -7.85, 20.45], [-7.82, -5.76, 20.45], [-7.59, -8.2, 22.37], [-5.77, -5.76, 22.28], [-6.0, -5.77, 24.23], [-5.63, -7.68, 24.24], [-8.03, -5.86, 24.19], [-7.78, -4.31, 6.85], [-5.85, -1.55, 6.84], [-5.84, -1.92, 8.69], [-5.85, -3.69, 8.7], [-7.79, -1.55, 8.72], [-7.78, -4.15, 10.72], [-5.85, -1.57, 10.69], [-5.84, -1.9, 12.63], [-5.84, -3.69, 12.63], [-7.79, -1.59, 12.63], [-7.79, -4.12, 14.58], [-5.84, -1.59, 14.58], [-5.84, -1.9, 16.52], [-5.84, -3.69, 16.52], [-7.79, -1.59, 16.52], [-7.79, -4.12, 18.47], [-5.84, -1.59, 18.47], [-5.83, -1.91, 20.43], [-5.86, -3.68, 20.4], [-7.75, -1.53, 20.48], [-7.95, -4.17, 22.3], [-5.73, -1.7, 22.46], [-5.69, -2.57, 24.31], [-6.55, -4.17, 25.46], [-7.48, -1.92, 24.45], [-3.89, -8.44, 6.85], [-1.95, -5.68, 6.84], [-1.94, -6.05, 8.69], [-9.74, -7.83, 8.7], [-3.9, -5.69, 8.72], [-3.89, -8.28, 10.72], [-1.95, -5.71, 10.69], [-1.95, -6.04, 12.63], [-9.74, -7.82, 12.63], [-3.9, -5.72, 12.63], [-3.9, -8.25, 14.58], [-1.95, -5.72, 14.58], [-1.95, -6.04, 16.52], [-9.74, -7.82, 16.52], [-3.9, -5.72, 16.52], [-3.9, -8.25, 18.47], [-1.95, -5.72, 18.47], [-1.98, -6.09, 20.43], [-9.77, -7.86, 20.41], [-3.91, -5.7, 20.33], [-4.02, -8.19, 22.4], [-2.17, -5.71, 22.34], [-2.22, -5.68, 24.47], [-10.16, -7.63, 24.6], [-4.26, -4.99, 24.58], [-3.89, -4.31, 6.85], [-1.95, -1.55, 6.84], [-1.94, -1.92, 8.69], [-1.95, -3.69, 8.7], [-3.9, -1.55, 8.72], [-3.89, -4.15, 10.72], [-1.95, -1.57, 10.69], [-1.95, -1.9, 12.63], [-1.95, -3.69, 12.63], [-3.9, -1.59, 12.63], [-3.9, -4.12, 14.58], [-1.95, -1.59, 14.58], [-1.95, -1.9, 16.52], [-1.95, -3.69, 16.52], [-3.9, -1.59, 16.52], [-3.9, -4.12, 18.47], [-1.95, -1.59, 18.47], [-1.93, -1.84, 20.41], [-1.92, -3.63, 20.44], [-3.9, -1.55, 20.44], [-3.89, -4.06, 22.17], [-1.95, -1.54, 22.34], [-1.49, -1.71, 24.21], [-1.9, -3.63, 24.28], [-3.89, -1.69, 24.59], [-3.89, -0.17, 6.85], [-5.85, -9.82, 6.84], [-5.84, -10.19, 8.69], [-5.85, -11.96, 8.7], [-7.79, -9.82, 8.72], [-3.89, -0.01, 10.72], [-5.85, -9.84, 10.69], [-5.84, -10.17, 12.63], [-5.84, -11.96, 12.63], [-7.79, -9.86, 12.63], [-7.79, -12.38, 14.58], [-5.84, -9.86, 14.58], [-5.84, -10.17, 16.52], [-5.84, -11.96, 16.52], [-7.79, -9.86, 16.52], [-7.79, -12.38, 18.47], [-5.84, -9.86, 18.47], [-5.83, -10.19, 20.45], [-5.82, -11.98, 20.44], [-7.77, -9.84, 20.41], [-3.9, -0.12, 22.45], [-5.86, -9.94, 22.41], [-5.81, -10.3, 24.46], [-5.68, -12.22, 24.56], [-7.65, -9.59, 24.49], [-7.78, -0.17, 6.85], [-9.74, -9.82, 6.84], [-9.73, -10.19, 8.69], [-9.74, -11.96, 8.7], [-3.9, -9.82, 8.72], [-7.78, -0.01, 10.72], [-9.74, -9.84, 10.69], [-9.74, -10.17, 12.63], [-9.74, -11.96, 12.63], [-3.9, -9.86, 12.63], [-3.9, -12.38, 14.58], [-9.74, -9.86, 14.58], [-9.74, -10.17, 16.52], [-9.74, -11.96, 16.52], [-3.9, -9.86, 16.52], [-3.9, -12.38, 18.47], [-9.74, -9.86, 18.47], [-9.7, -10.09, 20.46], [-9.72, -11.92, 20.57], [-3.89, -9.91, 20.46], [-11.49, -12.26, 22.23], [-9.66, -9.75, 22.4], [-9.64, -9.49, 24.32], [-9.35, -11.12, 25.35], [-3.83, -10.03, 24.32], [-4.51, -2.51, 37.7], [-7.8, -12.1, 37.92], [-1.71, -0.05, 35.98], [-7.23, -0.31, 35.56], [-4.99, -0.6, 35.2], [-6.09, -10.58, 33.36], [-2.77, -0.92, 33.34], [-4.99, -0.61, 31.5], [-7.24, -0.33, 31.12], [-1.71, -0.04, 30.7], [-4.57, -2.45, 28.87], [-7.82, -12.07, 28.77], [-1.73, -0.04, 26.8], [-7.24, -0.33, 26.79], [-5.05, -0.58, 26.21], [-6.85, -0.03, 37.7], [-10.14, -9.62, 37.92], [-7.95, -9.97, 35.98], [-5.68, -10.23, 35.56], [-3.43, -10.52, 35.2], [-8.43, -8.1, 33.36], [-9.0, -10.84, 33.34], [-3.44, -10.53, 31.5], [-5.68, -10.25, 31.12], [-7.93, -9.97, 30.73], [-6.85, -0.03, 28.92], [-10.12, -9.65, 28.84], [-7.98, -9.95, 26.74], [-5.69, -10.15, 26.52], [-3.45, -10.62, 26.32], [-5.29, -9.94, 37.7], [-4.68, -7.14, 37.92], [-2.49, -7.49, 35.98], [-8.01, -7.75, 35.56], [-5.77, -8.04, 35.2], [-2.98, -5.62, 33.36], [-3.55, -8.36, 33.34], [-5.77, -8.05, 31.5], [-8.02, -7.77, 31.12], [-2.48, -7.48, 30.71], [-5.33, -9.94, 28.81], [-4.66, -7.15, 28.81], [-10.16, -7.55, 26.83], [-7.95, -7.72, 26.77], [-5.86, -7.91, 26.28], [-7.63, -7.46, 37.7], [-7.02, -4.66, 37.92], [-4.83, -5.01, 35.98], [-2.56, -5.27, 35.56], [-8.11, -5.56, 35.2], [-5.32, -3.14, 33.36], [-5.88, -5.88, 33.34], [-8.11, -5.57, 31.5], [-2.57, -5.29, 31.12], [-4.8, -5.0, 30.72], [-7.62, -7.44, 28.94], [-7.02, -4.65, 28.89], [-4.84, -5.0, 26.81], [-2.45, -5.34, 26.54], [-7.94, -5.55, 26.33], [-2.18, -4.99, 37.7], [-1.57, -2.18, 37.92], [-7.17, -2.53, 35.98], [-4.9, -2.79, 35.56], [-2.65, -3.08, 35.2], [-7.65, -0.66, 33.36], [-8.22, -3.4, 33.34], [-2.66, -3.09, 31.5], [-4.91, -2.81, 31.12], [-7.18, -2.52, 30.71], [-2.15, -4.98, 28.78], [-1.64, -2.19, 28.79], [-7.22, -2.5, 26.85], [-4.94, -2.73, 26.77], [-2.88, -3.08, 26.1]], "largest_force_eV_per_A": 0.068}, "notes_on_the_results": {"warnings": ["The Fermi level has reached r²SCAN's own conduction band, whose carriers hold it back, so the barriers are less sure. The edges are read just behind the relaxed atoms.", "The joined cell has rearranged, moving an atom of O in PbTiO₃ by 1.4 Å, and another search could end elsewhere."]}, "run_times": ["structure search with the learned potential PET-MAD and D3 (225 atoms): 676 s on 16 vCPUs (Intel Xeon).", "r²SCAN+rVV10 potentials and edges of a bulk crystal in our DFT code (5 atoms): 4 s on 16 vCPUs (AMD EPYC).", "HSE06 band edges of a bulk crystal in our DFT code (5 atoms): 10 s on 16 vCPUs (AMD EPYC).", "r²SCAN+rVV10 relaxation of a slab in our DFT code, 7 runs (75 to 225 atoms): 63 to 1,643 s each on 16 vCPUs (AMD EPYC, Intel Xeon).", "r²SCAN+rVV10 single point of a slab in our DFT code, 3 runs (225 atoms): 319 to 607 s each on 60 vCPUs (AMD EPYC, Intel Xeon).", "r²SCAN+rVV10 single point of a slab in our DFT code, 4 runs (75 to 150 atoms): 114 to 317 s each on 16 vCPUs (Intel Xeon)."]}